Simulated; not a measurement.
{"material": "F-43m ZnTe(110) on F-43m InP(110)", "family": "junctions of semiconductors and insulators", "design": {"substrate": "InP", "film": "ZnTe", "fit": 1}, "method": "One abrupt interface between two stoichiometric slabs in vacuum, at 0 K, with the film strained to the substrate. Indices are on the axes of each space group's standard setting. Each crystal was relaxed beforehand in r²SCAN+rVV10 in VASP. The learned potential PET-MAD ranked its faces and endings, and with D3 chose the arrangement, and but for magnetic metals and some other magnets set the film's thinning and inner displacements and each slab's far face, which DFT holds as they are. r²SCAN+rVV10 in our DFT code (PAW, 480 eV, dipole correction) relaxed up to 6 Å on each side of the interface, and the same atoms of each slab alone, for up to three pairs of endings. The values are those of the pair with the highest work of separation less the cost of its two cuts, which is the potential's less what the bare slabs gain in DFT. Band edges are those of the unstrained bulk crystals in HSE06, plus any spin–orbit shift from r²SCAN in VASP, lined up by the atoms' potentials in each slab's middle, and followed to the interface along any field there.", "check_against_measurements": {"summary": "The valence offsets were compared with published measurements on 103 pairs, whatever face was measured, and the conduction offsets on 40, many of them derived from measured gaps. They were 0.91 and 0.93 eV off (root mean square). Half of the valence offsets were within 0.38 eV, but 19 missed by over 1 eV, and the worst by 3.9 eV. Sorted afterwards, those with a face that is said to be made neutral by a partly filled plane, or with a warning of a field, did no better than predicting no change, and those with a gap of over 6 eV were about 1.2 eV off. The work and the dipole are unchecked. About a fifth of the library was added after this comparison: most of its magnets, ordered alloys and semimetals, every crystal of over 24 atoms, and those with Pr, Nd or a noble gas.", "properties": {"valence offset": {"bar": "missed, with a mean error in a change of 0.92 eV, against a bar of 0.35 and 1.76 for predicting no change", "least_change_taken_as_resolved": "0.95 eV"}, "conduction offset": {"bar": "missed, with a mean error in a change of 0.70 eV, against a bar of 0.35 and 1.42 for predicting no change", "least_change_taken_as_resolved": "0.95 eV"}}}, "known_limit": "Our DFT code often warns that a k-mesh, which is shifted off Γ, lacks the crystal's symmetry. For 107 bulk crystals with that warning, the HSE06 gaps were within 0.1 eV of VASP's. Its effect on the slabs is untested.", "warnings": ["Nothing tests how far the two crystals would react in time, or whether this interface could be grown. Other faces, endings or oxygen contents can give very different values."], "substrate": {"formula": "InP", "space_group": "F-43m", "lattice_lengths_A": [5.886, 5.886, 5.886], "face": "(110)", "cells_in_the_ending": 1, "outer_planes_before_relaxing": "InP, InP at 2.1 Å", "on_the_relaxed_bare_face": "each element's outermost atom lies at a depth of 0.0 Å for P and 0.7 Å for In", "hse06_gap_eV": 1.38, "r2scan_rvv10_gap_without_spin_orbit_coupling_eV": 1.06, "spin_orbit_coupling_included": true, "bare_ionisation_energy_eV": 5.62, "bare_electron_affinity_eV": 4.24}, "film": {"formula": "ZnTe", "space_group": "F-43m", "lattice_lengths_A": [6.085, 6.085, 6.085], "face": "(110)", "cells_in_the_ending": 1, "outer_planes_before_relaxing": "ZnTe, ZnTe at 2.2 Å", "on_the_relaxed_bare_face": "each element's outermost atom lies at a depth of 0.0 Å for Te and 0.8 Å for Zn", "note": "The lattice lengths are the unstrained crystal's, and the bare levels the strained film's.", "hse06_gap_eV": 2.03, "r2scan_rvv10_gap_without_spin_orbit_coupling_eV": 1.83, "spin_orbit_coupling_included": true, "bare_ionisation_energy_eV": 5.35, "bare_electron_affinity_eV": 3.31}, "fit": "1 cell of ZnTe(110) on 1 of InP(110), with [1-10] along [1-10], in 24.5 Å² and 40 atoms; the film is strained by −3.3% and −3.3% in the plane and +2.6% along its normal", "values": {"valence_offset_eV": 0.29, "conduction_offset_eV": 0.94, "work_of_separation_J_per_m2": 1.29, "shortest_distance_across_A": 2.32, "interface_dipole_eV": 0.02, "alignment": "staggered (type II), with the lower conduction edge in InP and the higher valence edge in ZnTe"}, "standard_errors": {}, "definitions": {"valence_offset_eV": "The film's valence edge less the substrate's.", "conduction_offset_eV": "The film's conduction edge less the substrate's.", "work_of_separation_J_per_m2": "The energy to part the interface into two relaxed slabs, with the film still strained.", "shortest_distance_across_A": "The shortest distance between an atom of the substrate and one of the film.", "interface_dipole_eV": "How far joining raises the film's levels against the substrate's, from where a common vacuum level puts them."}, "search": ["the learned potential PET-MAD, with D3's dispersion, relaxed 32 placings, and has a work of separation of 1.33 J/m² for this one", "InP ends, before relaxing and in one cell of its face, in InP, InP at 2.1 Å", "ZnTe ends, before relaxing and in one cell of its face, in ZnTe, ZnTe at 2.2 Å"], "other_endings": [], "bonding": "shortest distance across 2.32 Å (Zn–P, the film's atom first); contacts within 1.17 times their covalent radii and 0.7 Å of both atoms' shortest: Zn–P 4.1 per nm² at 2.32 Å, Te–In 4.1 per nm² at 2.83 Å", "structure": {"cell_A": [[4.162, 0.0, 0.0], [0.0, 5.886, 0.0], [0.0, 0.0, 56.0]], "symbols": "In P In P In P In P In P In P In P In P In P In P In P Zn Te Zn Te Zn Te Zn Te Zn Te Zn Te Zn Te Zn Te Zn Te", "substrate_atoms": 22, "positions_from_the_learned_potential_A": [[4.16, 5.47, 8.16], [2.08, 4.23, 7.5], [2.08, 2.93, 9.72], [0.0, 1.47, 9.82], [0.0, 5.87, 11.91], [2.08, 4.38, 11.85], [2.08, 2.94, 13.96], [0.0, 1.47, 13.96], [0.0, 0.0, 16.04], [2.08, 4.41, 16.04], [2.08, 2.94, 18.12], [0.0, 1.47, 18.12], [0.0, 0.0, 20.2], [2.08, 4.41, 20.2], [2.08, 2.94, 22.28], [0.0, 1.47, 22.28], [0.0, 5.87, 24.34], [2.08, 4.4, 24.37], [2.08, 2.94, 26.46], [0.0, 1.47, 26.41], [0.0, 5.8, 28.41], [2.09, 4.38, 28.55], [2.08, 2.57, 47.73], [0.0, 1.33, 48.5], [0.01, 0.15, 46.17], [2.09, 4.47, 46.01], [2.09, 3.04, 43.82], [0.01, 1.5, 43.88], [0.01, 0.12, 41.65], [2.1, 4.47, 41.65], [2.1, 3.06, 39.44], [0.01, 1.52, 39.44], [0.01, 0.12, 37.24], [2.1, 4.47, 37.24], [2.09, 3.07, 35.03], [0.01, 1.53, 35.05], [0.01, 0.1, 32.88], [2.09, 4.45, 32.81], [2.08, 3.14, 30.52], [0.0, 1.57, 30.71]], "relaxed_positions_A": [[4.16, 5.47, 8.16], [2.08, 4.23, 7.5], [2.08, 2.93, 9.72], [0.0, 1.47, 9.82], [0.0, 5.87, 11.91], [2.08, 4.38, 11.85], [2.08, 2.94, 13.96], [0.0, 1.47, 13.96], [0.0, 0.0, 16.04], [2.08, 4.41, 16.04], [2.08, 2.94, 18.12], [0.0, 1.47, 18.12], [0.0, 0.0, 20.2], [2.08, 4.41, 20.2], [2.08, 2.94, 22.28], [0.0, 1.47, 22.28], [0.0, 5.87, 24.34], [2.08, 4.4, 24.37], [2.08, 2.94, 26.46], [0.0, 1.47, 26.41], [0.0, 5.8, 28.41], [2.09, 4.38, 28.55], [2.08, 2.57, 47.73], [0.0, 1.33, 48.5], [0.01, 0.15, 46.17], [2.09, 4.47, 46.01], [2.09, 3.04, 43.82], [0.01, 1.5, 43.88], [0.01, 0.12, 41.65], [2.1, 4.47, 41.65], [2.1, 3.06, 39.44], [0.01, 1.52, 39.44], [0.01, 0.12, 37.24], [2.1, 4.47, 37.24], [2.09, 3.07, 35.03], [0.01, 1.53, 35.05], [0.01, 0.1, 32.88], [2.09, 4.45, 32.81], [2.08, 3.14, 30.52], [0.0, 1.57, 30.71]], "largest_force_eV_per_A": 0.048}, "run_times": ["structure search with the learned potential PET-MAD and D3 (40 atoms): 43 s on 16 vCPUs (AMD EPYC).", "r²SCAN+rVV10 potentials and edges of a bulk crystal in our DFT code, 2 runs (2 atoms): 4 to 13 s each on 16 vCPUs (AMD EPYC, Intel Xeon).", "HSE06 band edges of a bulk crystal in our DFT code, 2 runs (2 atoms): 19 to 26 s each on 16 vCPUs (Intel Xeon).", "r²SCAN+rVV10 relaxation of a slab in our DFT code, 3 runs (18 to 40 atoms): 24 to 52 s each on 16 vCPUs (Intel Xeon).", "r²SCAN+rVV10 single point of a slab in our DFT code, 3 runs (18 to 40 atoms): 10 to 32 s each on 16 vCPUs (AMD EPYC)."]}